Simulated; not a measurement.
{"material": "Fm-3m CaF₂(110) on P4/nmm PrOI(001)", "family": "junctions of semiconductors and insulators", "design": {"substrate": "PrOI", "film": "CaF2", "fit": 1}, "method": "One abrupt interface between two stoichiometric slabs in vacuum, at 0 K, with the film strained to the substrate. Indices are on the axes of each space group's standard setting. Each crystal was relaxed beforehand in r²SCAN+rVV10 in VASP. The learned potential PET-MAD ranked its faces and endings, and with D3 chose the arrangement, and but for magnetic metals and some other magnets set the film's thinning and inner displacements and each slab's far face, which DFT holds as they are. r²SCAN+rVV10 in our DFT code (PAW, 480 eV, dipole correction) relaxed up to 6 Å on each side of the interface, and the same atoms of each slab alone, for up to three pairs of endings. The values are those of the pair with the highest work of separation less the cost of its two cuts, which is the potential's less what the bare slabs gain in DFT. Band edges are those of the unstrained bulk crystals in HSE06, plus any spin–orbit shift from r²SCAN in VASP, lined up by the atoms' potentials in each slab's middle, and followed to the interface along any field there.", "check_against_measurements": {"summary": "The valence offsets were compared with published measurements on 103 pairs, whatever face was measured, and the conduction offsets on 40, many of them derived from measured gaps. They were 0.91 and 0.93 eV off (root mean square). Half of the valence offsets were within 0.38 eV, but 19 missed by over 1 eV, and the worst by 3.9 eV. Sorted afterwards, those with a face that is said to be made neutral by a partly filled plane, or with a warning of a field, did no better than predicting no change, and those with a gap of over 6 eV were about 1.2 eV off. The work and the dipole are unchecked. About a fifth of the library was added after this comparison: most of its magnets, ordered alloys and semimetals, every crystal of over 24 atoms, and those with Pr, Nd or a noble gas.", "properties": {"valence offset": {"bar": "missed, with a mean error in a change of 0.92 eV, against a bar of 0.35 and 1.76 for predicting no change", "least_change_taken_as_resolved": "0.95 eV"}, "conduction offset": {"bar": "missed, with a mean error in a change of 0.70 eV, against a bar of 0.35 and 1.42 for predicting no change", "least_change_taken_as_resolved": "0.95 eV"}}}, "known_limit": "Our DFT code often warns that a k-mesh, which is shifted off Γ, lacks the crystal's symmetry. For 107 bulk crystals with that warning, the HSE06 gaps were within 0.1 eV of VASP's. Its effect on the slabs is untested.", "warnings": ["The 4f electrons of Pr are held in the core, as for a trivalent atom, by pslibrary's PAW files with an added f projector that was set by agreement with VASP.", "In real PrOI, 4f levels can lie inside this gap, which may then be narrower by over 1 eV, with a higher valence edge, and neither code has them.", "Nothing tests how far the two crystals would react in time, or whether this interface could be grown. Other faces, endings or oxygen contents can give very different values."], "substrate": {"formula": "PrOI", "space_group": "P4/nmm", "lattice_lengths_A": [4.105, 4.105, 9.232], "face": "(001)", "cells_in_the_ending": 1, "outer_planes_before_relaxing": "I, Pr at 1.9 Å", "on_the_relaxed_bare_face": "each element's outermost atom lies at a depth of 0.0 Å for I, 1.9 Å for Pr and 3.1 Å for O", "hse06_gap_eV": 4.32, "r2scan_rvv10_gap_without_spin_orbit_coupling_eV": 4.03, "spin_orbit_coupling_included": true, "bare_ionisation_energy_eV": 6.76, "bare_electron_affinity_eV": 2.43}, "film": {"formula": "CaF2", "space_group": "Fm-3m", "lattice_lengths_A": [5.427, 5.427, 5.427], "face": "(110)", "cells_in_the_ending": 1, "outer_planes_before_relaxing": "CaF₂, CaF₂ at 1.9 Å", "on_the_relaxed_bare_face": "each element's outermost atom lies at a depth of 0.0 Å for F and 0.2 Å for Ca", "note": "The lattice lengths are the unstrained crystal's, and the bare levels the strained film's.", "hse06_gap_eV": 9.49, "r2scan_rvv10_gap_without_spin_orbit_coupling_eV": 7.94, "spin_orbit_coupling_included": false, "bare_ionisation_energy_eV": 8.95, "bare_electron_affinity_eV": -0.55}, "fit": "5 cells of CaF₂(110) on 6 of PrOI(001), with [1-11] along [120], in 101.1 Å² and 222 atoms; the film is strained by +1.5% and −4.3% in the plane and +1.9% along its normal", "values": {"valence_offset_eV": -2.23, "conduction_offset_eV": 2.94, "work_of_separation_J_per_m2": 0.21, "shortest_distance_across_A": 3.35, "interface_dipole_eV": -0.04, "alignment": "straddling (type I), with the lower conduction edge in PrOI and the higher valence edge in PrOI"}, "standard_errors": {}, "definitions": {"valence_offset_eV": "The film's valence edge less the substrate's.", "conduction_offset_eV": "The film's conduction edge less the substrate's.", "work_of_separation_J_per_m2": "The energy to part the interface into two relaxed slabs, with the film still strained.", "shortest_distance_across_A": "The shortest distance between an atom of the substrate and one of the film.", "interface_dipole_eV": "How far joining raises the film's levels against the substrate's, from where a common vacuum level puts them."}, "search": ["the learned potential PET-MAD, with D3's dispersion, relaxed 32 placings, and has a work of separation of 0.25 J/m² for this one", "PrOI ends, before relaxing and in one cell of its face, in I, Pr at 1.9 Å", "CaF₂ ends, before relaxing and in one cell of its face, in CaF₂, CaF₂ at 1.9 Å", "the potential has no spin, and was given La in place of Pr"], "other_endings": [], "bonding": "shortest distance across 3.35 Å (F–I, the film's atom first); contacts within 1.17 times their covalent radii and 0.7 Å of both atoms' shortest: Ca–I 4.0 per nm² at 3.53–3.59 Å", "structure": {"cell_A": [[4.105, 8.209, 0.0], [-8.209, 8.209, 0.0], [0.0, 0.0, 50.4]], "symbols": "I Pr O O Pr I I Pr O O Pr I I Pr O O Pr I I Pr O O Pr I I Pr O O Pr I I Pr O O Pr I I Pr O O Pr I I Pr O O Pr I I Pr O O Pr I I Pr O O Pr I I Pr O O Pr I I Pr O O Pr I Ca F F Ca F F Ca F F Ca F F Ca F F Ca F F Ca F F Ca F F Ca F F Ca F F Ca F F Ca F F Ca F F Ca F F Ca F F Ca F F Ca F F Ca F F Ca F F Ca F F Ca F F Ca F F Ca F F Ca F F Ca F F Ca F F Ca F F Ca F F Ca F F Ca F F Ca F F Ca F F Ca F F Ca F F Ca F F Ca F F Ca F F Ca F F Ca F F Ca F F Ca F F Ca F F Ca F F Ca F F Ca F F Ca F F Ca F F Ca F F Ca F F Ca F F", "substrate_atoms": 72, "positions_from_the_learned_potential_A": [[-2.05, 4.1, 7.05], [-4.1, 6.15, 8.99], [-4.1, 4.1, 10.19], [-2.05, 6.15, 10.19], [-2.05, 4.1, 11.41], [-4.1, 6.16, 13.29], [-2.05, 4.1, 16.41], [-4.1, 6.16, 18.29], [-4.1, 4.11, 19.5], [-2.04, 6.16, 19.5], [-2.06, 4.1, 20.71], [-4.06, 6.17, 22.62], [-2.05, 8.21, 7.05], [-4.1, 10.26, 8.99], [-4.1, 8.21, 10.19], [-2.05, 10.26, 10.19], [-2.05, 8.21, 11.41], [-4.1, 10.26, 13.29], [-2.05, 8.21, 16.41], [-4.1, 10.26, 18.29], [-4.1, 8.21, 19.51], [-2.05, 10.26, 19.5], [-2.04, 8.21, 20.71], [-4.14, 10.25, 22.62], [-2.05, 12.31, 7.05], [-4.1, 14.36, 8.99], [-4.1, 12.31, 10.19], [-2.05, 14.36, 10.19], [-2.05, 12.31, 11.41], [-4.1, 14.37, 13.29], [-2.05, 12.31, 16.41], [-4.1, 14.37, 18.29], [-4.1, 12.31, 19.5], [-6.15, 6.15, 19.5], [-2.05, 12.31, 20.72], [-4.07, 14.37, 22.63], [-6.15, 8.21, 7.05], [0.0, 2.05, 8.99], [-8.2, 8.21, 10.19], [-6.15, 10.26, 10.19], [-6.16, 8.21, 11.41], [-0.0, 2.05, 13.29], [-6.16, 8.21, 16.41], [-0.0, 2.05, 18.29], [-8.21, 8.21, 19.5], [-6.16, 10.26, 19.5], [-6.16, 8.21, 20.71], [-0.04, 2.05, 22.61], [-6.15, 12.31, 7.05], [0.0, 6.15, 8.99], [0.0, 4.1, 10.19], [2.06, 6.15, 10.19], [2.05, 4.1, 11.41], [-0.0, 6.16, 13.29], [2.05, 4.1, 16.41], [-0.0, 6.16, 18.29], [0.0, 4.1, 19.51], [2.06, 6.16, 19.5], [-6.15, 12.32, 20.71], [0.05, 6.16, 22.61], [2.05, 8.21, 7.05], [0.0, 10.26, 8.99], [0.0, 8.21, 10.19], [2.06, 10.26, 10.19], [2.05, 8.21, 11.41], [0.0, 10.26, 13.29], [2.05, 8.21, 16.41], [0.0, 10.26, 18.29], [0.0, 8.21, 19.5], [-2.05, 2.05, 19.5], [2.05, 8.21, 20.71], [-0.03, 10.27, 22.63], [-5.74, 7.48, 43.15], [-4.69, 9.49, 43.35], [-3.51, 7.11, 43.35], [-2.87, 5.84, 41.45], [-5.13, 6.27, 41.34], [-6.35, 8.69, 41.34], [-5.74, 7.47, 39.39], [-4.73, 9.55, 39.42], [-3.47, 7.04, 39.42], [-2.87, 5.83, 37.46], [-5.14, 6.27, 37.46], [-6.34, 8.68, 37.46], [-5.74, 7.48, 35.5], [-4.73, 9.55, 35.5], [-3.47, 7.04, 35.5], [-2.87, 5.83, 33.55], [-5.14, 6.27, 33.55], [-6.34, 8.68, 33.55], [-5.74, 7.48, 31.59], [-4.73, 9.55, 31.59], [-3.47, 7.04, 31.59], [-2.87, 5.83, 29.66], [-5.14, 6.27, 29.62], [-6.35, 8.68, 29.63], [-5.75, 7.48, 27.6], [-4.73, 9.54, 27.71], [-3.47, 7.06, 27.71], [-2.87, 5.84, 25.9], [-5.13, 6.2, 25.74], [-6.37, 8.75, 25.67], [0.01, 4.19, 43.15], [1.06, 6.2, 43.35], [-5.97, 12.04, 43.35], [-5.33, 10.76, 41.45], [0.61, 2.98, 41.34], [-0.6, 5.41, 41.34], [0.01, 4.19, 39.39], [1.02, 6.27, 39.42], [-5.93, 11.96, 39.42], [-5.33, 10.76, 37.46], [0.61, 2.99, 37.46], [-0.6, 5.4, 37.46], [0.01, 4.19, 35.5], [1.02, 6.27, 35.5], [-5.93, 11.97, 35.5], [-5.33, 10.76, 33.55], [0.61, 2.99, 33.55], [-0.6, 5.4, 33.55], [0.01, 4.19, 31.59], [1.02, 6.27, 31.59], [-5.93, 11.97, 31.59], [-5.33, 10.76, 29.66], [0.61, 2.98, 29.63], [-0.6, 5.4, 29.62], [0.01, 4.19, 27.61], [1.02, 6.27, 27.7], [-5.93, 11.98, 27.71], [-5.32, 10.76, 25.9], [0.66, 2.94, 25.73], [-0.65, 5.45, 25.73], [-2.45, 9.12, 43.15], [-1.41, 11.13, 43.35], [-0.22, 8.75, 43.35], [0.42, 7.48, 41.45], [-1.85, 7.91, 41.34], [-3.06, 10.33, 41.34], [-2.46, 9.12, 39.39], [-1.44, 11.19, 39.42], [-0.19, 8.68, 39.42], [0.42, 7.48, 37.46], [-1.85, 7.91, 37.46], [-3.06, 10.32, 37.46], [-2.46, 9.12, 35.5], [-1.44, 11.19, 35.5], [-0.19, 8.68, 35.5], [0.42, 7.48, 33.55], [-1.85, 7.91, 33.55], [-3.06, 10.32, 33.55], [-2.46, 9.12, 31.59], [-1.44, 11.19, 31.59], [-0.19, 8.68, 31.59], [0.42, 7.47, 29.66], [-1.85, 7.91, 29.63], [-3.06, 10.32, 29.62], [-2.45, 9.12, 27.6], [-1.42, 11.19, 27.72], [-0.19, 8.68, 27.69], [0.41, 7.47, 25.87], [-1.83, 7.85, 25.66], [-3.07, 10.39, 25.74], [-4.92, 14.05, 43.15], [-3.87, 16.05, 43.35], [-2.68, 13.68, 43.35], [-2.04, 12.4, 41.45], [-4.31, 12.83, 41.34], [2.68, 7.05, 41.34], [-4.92, 14.04, 39.39], [-3.91, 16.12, 39.42], [-2.65, 13.61, 39.42], [-2.05, 12.4, 37.46], [-4.32, 12.84, 37.46], [2.69, 7.04, 37.46], [-4.92, 14.04, 35.5], [-3.91, 16.12, 35.5], [-2.65, 13.61, 35.5], [-2.05, 12.4, 33.55], [-4.32, 12.84, 33.55], [2.69, 7.04, 33.55], [-4.92, 14.04, 31.59], [-3.91, 16.12, 31.59], [-2.65, 13.61, 31.59], [-2.05, 12.4, 29.67], [-4.32, 12.84, 29.63], [2.69, 7.04, 29.62], [-4.93, 14.05, 27.59], [-3.9, 16.12, 27.69], [-2.67, 13.61, 27.72], [-2.04, 12.4, 25.93], [-4.28, 12.77, 25.69], [2.65, 7.11, 25.67], [0.83, 10.76, 43.15], [-2.23, 4.56, 43.35], [-1.04, 2.19, 43.35], [-0.4, 0.91, 41.45], [1.43, 9.55, 41.34], [0.22, 11.97, 41.34], [0.83, 10.76, 39.39], [-2.26, 4.63, 39.42], [-1.01, 2.11, 39.42], [-0.4, 0.91, 37.46], [1.43, 9.55, 37.46], [0.22, 11.97, 37.46], [0.83, 10.76, 35.5], [-2.26, 4.63, 35.5], [-1.01, 2.11, 35.5], [-0.4, 0.91, 33.55], [1.43, 9.55, 33.55], [0.22, 11.97, 33.55], [0.83, 10.76, 31.59], [-2.26, 4.63, 31.59], [-1.01, 2.11, 31.59], [-0.41, 0.91, 29.66], [1.43, 9.55, 29.62], [0.22, 11.96, 29.64], [0.83, 10.75, 27.59], [-2.28, 4.61, 27.71], [-1.01, 2.12, 27.7], [-0.4, 0.91, 25.88], [1.46, 9.49, 25.68], [0.19, 12.03, 25.68]], "relaxed_positions_A": [[-2.05, 4.1, 7.05], [-4.1, 6.15, 8.99], [-4.1, 4.1, 10.19], [-2.05, 6.15, 10.19], [-2.05, 4.1, 11.41], [-4.1, 6.16, 13.29], [-2.05, 4.1, 16.41], [-4.1, 6.16, 18.29], [-4.11, 4.11, 19.47], [-2.05, 6.16, 19.47], [-2.06, 4.1, 20.65], [-4.06, 6.15, 22.54], [-2.05, 8.21, 7.05], [-4.1, 10.26, 8.99], [-4.1, 8.21, 10.19], [-2.05, 10.26, 10.19], [-2.05, 8.21, 11.41], [-4.1, 10.26, 13.29], [-2.05, 8.21, 16.41], [-4.1, 10.26, 18.29], [-4.1, 8.21, 19.48], [-2.06, 10.26, 19.47], [-2.04, 8.21, 20.66], [-4.15, 10.27, 22.54], [-2.05, 12.31, 7.05], [-4.1, 14.36, 8.99], [-4.1, 12.31, 10.19], [-2.05, 14.36, 10.19], [-2.05, 12.31, 11.41], [-4.1, 14.37, 13.29], [-2.05, 12.31, 16.41], [-4.1, 14.37, 18.29], [-4.1, 12.31, 19.47], [-6.15, 6.16, 19.47], [-2.05, 12.31, 20.65], [-4.06, 14.36, 22.55], [-6.15, 8.21, 7.05], [0.0, 2.05, 8.99], [-8.2, 8.21, 10.19], [-6.15, 10.26, 10.19], [-6.16, 8.21, 11.41], [0.0, 2.05, 13.29], [-6.16, 8.21, 16.41], [0.0, 2.05, 18.29], [-8.21, 8.21, 19.47], [-6.16, 10.26, 19.47], [-6.16, 8.21, 20.66], [-0.04, 2.04, 22.54], [-6.15, 12.31, 7.05], [0.0, 6.15, 8.99], [0.0, 4.1, 10.19], [2.06, 6.15, 10.19], [2.05, 4.1, 11.41], [0.0, 6.16, 13.29], [2.05, 4.1, 16.41], [0.0, 6.16, 18.29], [-0.0, 4.1, 19.48], [2.05, 6.16, 19.47], [-6.15, 12.32, 20.65], [0.04, 6.17, 22.54], [2.05, 8.21, 7.05], [0.0, 10.26, 8.99], [0.0, 8.21, 10.19], [2.06, 10.26, 10.19], [2.05, 8.21, 11.41], [0.0, 10.26, 13.29], [2.05, 8.21, 16.41], [0.0, 10.26, 18.29], [0.0, 8.21, 19.47], [-2.05, 2.05, 19.47], [2.05, 8.21, 20.65], [-0.04, 10.27, 22.56], [-5.74, 7.48, 43.12], [-4.69, 9.49, 43.32], [-3.51, 7.11, 43.32], [-2.87, 5.84, 41.42], [-5.13, 6.26, 41.31], [-6.35, 8.69, 41.31], [-5.74, 7.47, 39.36], [-4.73, 9.55, 39.39], [-3.47, 7.04, 39.39], [-2.87, 5.83, 37.43], [-5.14, 6.27, 37.43], [-6.35, 8.68, 37.43], [-5.74, 7.47, 35.47], [-4.73, 9.55, 35.47], [-3.47, 7.04, 35.47], [-2.87, 5.83, 33.52], [-5.14, 6.27, 33.52], [-6.35, 8.68, 33.52], [-5.74, 7.47, 31.56], [-4.73, 9.55, 31.56], [-3.47, 7.04, 31.56], [-2.87, 5.83, 29.64], [-5.14, 6.27, 29.6], [-6.35, 8.68, 29.61], [-5.75, 7.48, 27.59], [-4.73, 9.54, 27.69], [-3.47, 7.05, 27.69], [-2.88, 5.84, 25.88], [-5.13, 6.2, 25.74], [-6.37, 8.74, 25.66], [0.01, 4.19, 43.12], [1.06, 6.2, 43.32], [-5.97, 12.04, 43.32], [-5.33, 10.76, 41.42], [0.61, 2.98, 41.31], [-0.6, 5.41, 41.31], [0.0, 4.19, 39.36], [1.02, 6.27, 39.39], [-5.94, 11.96, 39.39], [-5.33, 10.76, 37.43], [0.61, 2.98, 37.43], [-0.6, 5.4, 37.43], [0.0, 4.19, 35.47], [1.02, 6.27, 35.47], [-5.94, 11.96, 35.47], [-5.33, 10.76, 33.52], [0.61, 2.98, 33.52], [-0.6, 5.4, 33.52], [0.0, 4.19, 31.56], [1.02, 6.27, 31.56], [-5.94, 11.96, 31.56], [-5.33, 10.76, 29.64], [0.61, 2.98, 29.61], [-0.6, 5.4, 29.61], [0.0, 4.19, 27.6], [1.03, 6.27, 27.68], [-5.93, 11.98, 27.69], [-5.32, 10.75, 25.88], [0.66, 2.93, 25.73], [-0.65, 5.45, 25.74], [-2.46, 9.12, 43.12], [-1.41, 11.13, 43.32], [-0.22, 8.75, 43.32], [0.42, 7.48, 41.42], [-1.85, 7.91, 41.31], [-3.06, 10.33, 41.31], [-2.46, 9.12, 39.36], [-1.45, 11.19, 39.39], [-0.19, 8.68, 39.39], [0.42, 7.47, 37.43], [-1.85, 7.91, 37.43], [-3.06, 10.32, 37.43], [-2.46, 9.12, 35.47], [-1.44, 11.19, 35.47], [-0.19, 8.68, 35.47], [0.42, 7.47, 33.52], [-1.85, 7.91, 33.52], [-3.06, 10.32, 33.52], [-2.46, 9.12, 31.56], [-1.44, 11.19, 31.56], [-0.19, 8.68, 31.56], [0.42, 7.47, 29.64], [-1.85, 7.91, 29.61], [-3.06, 10.32, 29.6], [-2.45, 9.12, 27.59], [-1.43, 11.19, 27.7], [-0.19, 8.68, 27.67], [0.41, 7.47, 25.86], [-1.83, 7.85, 25.65], [-3.07, 10.39, 25.74], [-4.92, 14.04, 43.12], [-3.87, 16.05, 43.32], [-2.69, 13.68, 43.32], [-2.05, 12.4, 41.42], [-4.31, 12.83, 41.31], [2.68, 7.05, 41.31], [-4.92, 14.04, 39.36], [-3.91, 16.12, 39.39], [-2.65, 13.6, 39.39], [-2.05, 12.4, 37.43], [-4.32, 12.84, 37.43], [2.68, 7.04, 37.43], [-4.92, 14.04, 35.47], [-3.91, 16.12, 35.47], [-2.65, 13.61, 35.47], [-2.05, 12.4, 33.52], [-4.32, 12.84, 33.52], [2.68, 7.04, 33.52], [-4.92, 14.04, 31.56], [-3.91, 16.12, 31.56], [-2.65, 13.61, 31.56], [-2.05, 12.4, 29.65], [-4.32, 12.84, 29.61], [2.69, 7.04, 29.6], [-4.93, 14.05, 27.58], [-3.9, 16.11, 27.67], [-2.67, 13.61, 27.7], [-2.05, 12.4, 25.9], [-4.28, 12.76, 25.68], [2.65, 7.11, 25.67], [0.83, 10.76, 43.12], [-2.23, 4.56, 43.32], [-1.04, 2.19, 43.32], [-0.4, 0.91, 41.42], [1.43, 9.55, 41.31], [0.22, 11.97, 41.31], [0.83, 10.76, 39.36], [-2.27, 4.63, 39.39], [-1.01, 2.11, 39.39], [-0.41, 0.91, 37.43], [1.43, 9.55, 37.43], [0.22, 11.96, 37.43], [0.83, 10.76, 35.47], [-2.27, 4.63, 35.47], [-1.01, 2.11, 35.47], [-0.41, 0.91, 33.52], [1.43, 9.55, 33.52], [0.22, 11.96, 33.52], [0.83, 10.76, 31.56], [-2.27, 4.63, 31.56], [-1.01, 2.11, 31.56], [-0.41, 0.91, 29.64], [1.43, 9.55, 29.6], [0.22, 11.96, 29.62], [0.83, 10.75, 27.58], [-2.28, 4.61, 27.7], [-1.01, 2.12, 27.68], [-0.4, 0.91, 25.86], [1.47, 9.48, 25.68], [0.19, 12.03, 25.68]], "largest_force_eV_per_A": 0.036}, "run_times": ["structure search with the learned potential PET-MAD and D3 (222 atoms): 273 s on 16 vCPUs (Intel Xeon).", "r²SCAN+rVV10 potentials and edges of a bulk crystal in our DFT code, 2 runs (3 to 6 atoms): 8 to 9 s each on 16 vCPUs (Intel Xeon).", "HSE06 band edges of a bulk crystal in our DFT code (6 atoms): 26 s on 16 vCPUs (AMD EPYC).", "HSE06 band edges of a bulk crystal in our DFT code (3 atoms): 5 s on 16 vCPUs (Intel Xeon).", "r²SCAN+rVV10 relaxation of a slab in our DFT code, 3 runs (72 to 222 atoms): 172 to 567 s each on 16 vCPUs (AMD EPYC, Intel Xeon).", "r²SCAN+rVV10 single point of a slab in our DFT code, 3 runs (72 to 222 atoms): 39 to 418 s each on 16 vCPUs (AMD EPYC, Intel Xeon)."]}